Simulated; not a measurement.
{"series": "Wet etching by H₂PO₄⁻, with 3 further water molecules: Si(NH₂)₃ bound to SiH₃ through a bridge", "what_changes": "the bridge", "about": "These values are gathered from the members' own records, and the series may have further members that aren't given here. A pair of members is compared in the methods that have both. The methods disagree on it if two put it in opposite orders, each by more than any stated margin, and it's otherwise too close to tell if one is within that margin. Signs are counted likewise. A percentage is null where the mean size is within the margin. Agreement between methods doesn't show that they're right.", "quantities": [{"quantity": "the free-energy barrier at 25 °C, in kJ/mol, as the largest rise from the separate reactants, their complex or an intermediate", "methods_and_checks": ["Each cluster is a free molecule, whose name gives the bond that breaks after a dash, or as atoms 1 and 2 of its SMILES, and one step's rate isn't a film's etch rate. The functionals' values are def2-TZVPD single points by PySCF 2.15.1, in SMD water unless another continuum is named, on B3LYP-D4's structures, which a learned potential proposed, and with B3LYP-D4's vibrations. Any CCSD(T) is Psi4 1.11's DLPNO, with MP2's correction to the basis limit and ωB97M-V's solvation. The separate reactants are the cluster alone, and the etchant with its waters, each at 1 mol/L but for water, which is pure. Every method's barrier is along the path whose top is the lowest found by ωB97M-V, though it may start from a minimum beside that path, and every method's highest free energy is on that same path, which needn't be the lowest by the other methods. These calculations missed their check against measurements. ωB97M-V's barriers are 13 kJ/mol (17%) off on average for molecules in water, and order 49 of 53 clearly different pairs rightly, but its differences are about as far off as the measured ones are large. Against films' etch rates it's 27 kJ/mol (30%) off for Si, Ge and their compounds, and 44 (54%) too low for metals' oxides. It orders only 24 of 35 clear pairs of films rightly, and wrongly makes nitride faster than silica in dilute HF, and Ge slower than Si in H₂O₂."]}, {"quantity": "the path's highest free energy above the separate reactants at 25 °C, in kJ/mol", "methods_and_checks": ["Each cluster is a free molecule, whose name gives the bond that breaks after a dash, or as atoms 1 and 2 of its SMILES, and one step's rate isn't a film's etch rate. The functionals' values are def2-TZVPD single points by PySCF 2.15.1, in SMD water unless another continuum is named, on B3LYP-D4's structures, which a learned potential proposed, and with B3LYP-D4's vibrations. Any CCSD(T) is Psi4 1.11's DLPNO, with MP2's correction to the basis limit and ωB97M-V's solvation. The separate reactants are the cluster alone, and the etchant with its waters, each at 1 mol/L but for water, which is pure. Every method's barrier is along the path whose top is the lowest found by ωB97M-V, though it may start from a minimum beside that path, and every method's highest free energy is on that same path, which needn't be the lowest by the other methods. These calculations missed their check against measurements. ωB97M-V's barriers are 13 kJ/mol (17%) off on average for molecules in water, and order 49 of 53 clearly different pairs rightly, but its differences are about as far off as the measured ones are large. Against films' etch rates it's 27 kJ/mol (30%) off for Si, Ge and their compounds, and 44 (54%) too low for metals' oxides. It orders only 24 of 35 clear pairs of films rightly, and wrongly makes nitride faster than silica in dilute HF, and Ge slower than Si in H₂O₂."], "members": [{"member": "Si(NH₂)₃–OSiH₃", "ωB97M-V": 39.2, "PBE0-D3(BJ)": 33.0, "r²SCAN-D4": 30.2, "LC-ωPBE-D3(BJ)": 32.8, "ωB97M-V in C-PCM": 68.8}, {"member": "Si(NH₂)₃–NHSiH₃", "ωB97M-V": 29.6, "PBE0-D3(BJ)": 28.6, "r²SCAN-D4": 25.6, "LC-ωPBE-D3(BJ)": 24.2}, {"member": "Si(NH₂)₃–N(SiH₃)₂", "ωB97M-V": 38.5, "PBE0-D3(BJ)": 39.1, "r²SCAN-D4": 37.0, "LC-ωPBE-D3(BJ)": 32.6, "ωB97M-V in C-PCM": 50.8}]}]}